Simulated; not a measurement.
{"material": "P4/nmm BaHBr(001) on P-6m2 GaSe(0001)", "family": "junctions of semiconductors and insulators", "design": {"substrate": "GaSe", "film": "BaHBr", "fit": 1}, "method": "One abrupt interface between two stoichiometric slabs in vacuum, at 0 K, with the film strained to the substrate. Indices are on the axes of each space group's standard setting. Each crystal was relaxed beforehand in r²SCAN+rVV10 in VASP. The learned potential PET-MAD ranked its faces and endings, and with D3 chose the arrangement, and but for magnetic metals and some other magnets set the film's thinning and inner displacements and each slab's far face, which DFT holds as they are. r²SCAN+rVV10 in our DFT code (PAW, 480 eV, dipole correction) relaxed up to 6 Å on each side of the interface, and the same atoms of each slab alone, for up to three pairs of endings. The values are those of the pair with the highest work of separation less the cost of its two cuts, which is the potential's less what the bare slabs gain in DFT. Band edges are those of the unstrained bulk crystals in HSE06, plus any spin–orbit shift from r²SCAN in VASP, lined up by the atoms' potentials in each slab's middle, and followed to the interface along any field there.", "check_against_measurements": {"summary": "The valence offsets were compared with published measurements on 103 pairs, whatever face was measured, and the conduction offsets on 40, many of them derived from measured gaps. They were 0.91 and 0.93 eV off (root mean square). Half of the valence offsets were within 0.38 eV, but 19 missed by over 1 eV, and the worst by 3.9 eV. Sorted afterwards, those with a face that is said to be made neutral by a partly filled plane, or with a warning of a field, did no better than predicting no change, and those with a gap of over 6 eV were about 1.2 eV off. The work and the dipole are unchecked. About a fifth of the library was added after this comparison: most of its magnets, ordered alloys and semimetals, every crystal of over 24 atoms, and those with Pr, Nd or a noble gas.", "properties": {"valence offset": {"bar": "missed, with a mean error in a change of 0.92 eV, against a bar of 0.35 and 1.76 for predicting no change", "least_change_taken_as_resolved": "0.95 eV"}, "conduction offset": {"bar": "missed, with a mean error in a change of 0.70 eV, against a bar of 0.35 and 1.42 for predicting no change", "least_change_taken_as_resolved": "0.95 eV"}}}, "warnings": ["Nothing tests how far the two crystals would react in time, or whether this interface could be grown. Other faces, endings or oxygen contents can give very different values."], "substrate": {"formula": "GaSe", "space_group": "P-6m2", "lattice_lengths_A": [3.76, 3.76, 16.028], "face": "(0001)", "cells_in_the_ending": 1, "outer_planes_before_relaxing": "Se, Ga at 1.2 Å", "on_the_relaxed_bare_face": "each element's outermost atom lies at a depth of 0.0 Å for Se and 1.2 Å for Ga", "hse06_gap_eV": 1.78, "r2scan_rvv10_gap_without_spin_orbit_coupling_eV": 1.39, "spin_orbit_coupling_included": true, "bare_ionisation_energy_eV": 5.41, "bare_electron_affinity_eV": 3.63}, "film": {"formula": "BaHBr", "space_group": "P4/nmm", "lattice_lengths_A": [4.518, 4.518, 7.338], "face": "(001)", "cells_in_the_ending": 1, "outer_planes_before_relaxing": "Br, Ba at 1.1 Å, H₂ at 2.5 Å", "on_the_relaxed_bare_face": "each element's outermost atom lies at a depth of 0.0 Å for Br, 1.2 Å for Ba and 2.6 Å for H", "note": "The lattice lengths are the unstrained crystal's, and the bare levels the strained film's.", "hse06_gap_eV": 4.08, "r2scan_rvv10_gap_without_spin_orbit_coupling_eV": 3.44, "spin_orbit_coupling_included": true, "bare_ionisation_energy_eV": 6.44, "bare_electron_affinity_eV": 2.36}, "fit": "3 cells of BaHBr(001) on 5 of GaSe(0001), with [110] along [1-100], in 61.2 Å² and 134 atoms; the film is strained by +1.9% and −1.9% in the plane and +0.3% along its normal", "values": {"valence_offset_eV": -0.66, "conduction_offset_eV": 1.64, "work_of_separation_J_per_m2": 0.2, "shortest_distance_across_A": 3.62, "interface_dipole_eV": 0.36, "alignment": "straddling (type I), with the lower conduction edge in GaSe and the higher valence edge in GaSe"}, "standard_errors": {"valence_offset_eV": 0.01, "conduction_offset_eV": 0.01, "shortest_distance_across_A": 0.01}, "definitions": {"valence_offset_eV": "The film's valence edge less the substrate's.", "conduction_offset_eV": "The film's conduction edge less the substrate's.", "work_of_separation_J_per_m2": "The energy to part the interface into two relaxed slabs, with the film still strained.", "shortest_distance_across_A": "The shortest distance between an atom of the substrate and one of the film.", "interface_dipole_eV": "How far joining raises the film's levels against the substrate's, from where a common vacuum level puts them.", "standard_errors": "Rough allowances for tied endings, a field in a slab, charge in r²SCAN's bands or a semimetal's gap on the k-mesh. They aren't statistical, and leave out the method's own error."}, "search": ["the learned potential PET-MAD, with D3's dispersion, relaxed 32 placings of 2 pairs of endings, and has a work of separation of 0.25 J/m² for this one", "GaSe ends, before relaxing and in one cell of its face, in Se, Ga at 1.2 Å", "BaHBr ends, before relaxing and in one cell of its face, in Br, Ba at 1.1 Å, H₂ at 2.5 Å"], "other_endings": ["in the same DFT with GaSe ending in another arrangement of the same planes, which ranks 0.00 J/m² behind: valence offset −0.64 eV, conduction offset +1.65 eV, dipole +0.36 eV and work of separation 0.20 J/m², with a bare ionisation energy of 5.43 eV for GaSe and Br–Se nearest across (its joined cell's furthest atom, of Br, moved 0.10 Å)", "another pair of endings ties with the first, in this ranking or in the potential's alone, so its values could have come first"], "bonding": "shortest distance across 3.62 Å (Br–Se, the film's atom first); contacts within 1.17 times their covalent radii and 0.7 Å of both atoms' shortest: none", "structure": {"cell_A": [[0.0, 6.512, 0.0], [-9.4, -3.256, 0.0], [0.0, 0.0, 64.8]], "symbols": "Se Ga Ga Se Se Ga Ga Se Se Ga Ga Se Se Ga Ga Se Se Ga Ga Se Se Ga Ga Se Se Ga Ga Se Se Ga Ga Se Se Ga Ga Se Se Ga Ga Se Se Ga Ga Se Se Ga Ga Se Se Ga Ga Se Se Ga Ga Se Se Ga Ga Se Se Ga Ga Se Se Ga Ga Se Se Ga Ga Se Se Ga Ga Se Se Ga Ga Se Br Ba H H Ba Br Br Ba H H Ba Br Br Ba H H Ba Br Br Ba H H Ba Br Br Ba H H Ba Br Br Ba H H Ba Br Br Ba H H Ba Br Br Ba H H Ba Br Br Ba H H Ba Br", "substrate_atoms": 80, "positions_from_the_learned_potential_A": [[-7.52, 0.0, 6.6], [-7.52, 2.17, 7.76], [-7.52, 2.17, 10.2], [-7.52, 0.0, 11.36], [-5.64, 1.09, 14.63], [-7.52, 0.0, 15.79], [-7.52, 0.0, 18.22], [-5.64, 1.09, 19.38], [-7.52, 0.0, 22.65], [-7.52, 2.17, 23.8], [-7.52, 2.17, 26.23], [-7.52, 0.0, 27.39], [-5.64, 1.09, 30.66], [-7.52, -0.0, 31.81], [-7.52, -0.01, 34.25], [-5.64, 1.04, 35.44], [-3.76, 0.0, 6.6], [-3.76, 2.17, 7.76], [-3.76, 2.17, 10.2], [-3.76, 0.0, 11.36], [-1.88, 1.09, 14.63], [-3.76, 0.0, 15.79], [-3.76, 0.0, 18.22], [-1.88, 1.09, 19.38], [-3.76, 0.0, 22.65], [-3.76, 2.17, 23.8], [-3.76, 2.17, 26.23], [-3.76, 0.0, 27.39], [-1.88, 1.09, 30.66], [-3.76, -0.0, 31.81], [-3.75, -0.02, 34.26], [-1.87, 1.11, 35.42], [-5.64, 3.26, 6.6], [-5.64, -1.08, 7.76], [-5.64, -1.09, 10.2], [-5.64, 3.26, 11.36], [-3.76, 4.34, 14.63], [-5.64, 3.26, 15.79], [-5.64, 3.26, 18.22], [-3.76, 4.34, 19.38], [-5.64, 3.26, 22.65], [-5.64, -1.09, 23.8], [-5.64, -1.09, 26.23], [-5.64, 3.26, 27.39], [-3.76, 4.34, 30.66], [-5.64, 3.25, 31.82], [-5.64, 3.24, 34.26], [-3.76, 4.32, 35.44], [-0.0, 0.0, 6.6], [-0.0, 2.17, 7.76], [-9.4, -1.09, 10.2], [0.0, 0.0, 11.36], [-7.52, -2.17, 14.63], [0.0, 0.0, 15.79], [0.0, 0.0, 18.22], [-7.52, -2.17, 19.38], [0.0, 0.0, 22.65], [0.0, 2.17, 23.8], [0.0, 2.17, 26.23], [0.0, 0.0, 27.39], [-7.52, -2.17, 30.66], [-0.0, 0.01, 31.8], [-9.39, -3.24, 34.24], [-7.52, -2.18, 35.44], [-1.88, 3.26, 6.6], [-1.88, 5.43, 7.76], [-1.88, 5.43, 10.2], [-1.88, 3.26, 11.36], [0.0, 4.34, 14.63], [-1.88, 3.26, 15.79], [-1.88, 3.26, 18.22], [0.0, 4.34, 19.38], [-1.88, 3.26, 22.65], [-1.88, 5.43, 23.8], [-1.88, 5.43, 26.23], [-1.88, 3.26, 27.39], [0.0, 4.34, 30.66], [-1.88, 3.26, 31.81], [-1.88, 3.26, 34.25], [-9.4, 1.12, 35.41], [-2.69, 2.74, 58.2], [-8.96, -0.52, 57.02], [-1.13, 1.11, 55.61], [-1.13, 4.37, 55.61], [-2.7, 2.74, 54.19], [-8.96, -0.52, 53.1], [-2.69, 2.74, 50.8], [-8.96, -0.52, 49.7], [-1.13, 1.11, 48.27], [-1.13, 4.36, 48.27], [-2.69, 2.74, 46.84], [-8.96, -0.52, 45.74], [-2.69, 2.74, 43.44], [-8.96, -0.52, 42.32], [-1.13, 1.11, 40.95], [-1.13, 4.36, 40.95], [-2.7, 2.74, 39.51], [-8.96, -0.55, 38.56], [-8.96, 2.74, 58.2], [-5.83, 2.74, 57.02], [-7.4, 1.11, 55.61], [-7.4, -2.15, 55.61], [-8.96, 2.74, 54.19], [-5.83, 2.74, 53.1], [-8.96, 2.74, 50.8], [-5.83, 2.74, 49.7], [-7.39, 1.11, 48.27], [-7.39, -2.15, 48.27], [-8.96, 2.74, 46.84], [-5.83, 2.74, 45.74], [-8.96, 2.74, 43.44], [-5.83, 2.75, 42.32], [-7.4, 1.11, 40.94], [-7.4, -2.14, 40.95], [-8.96, 2.74, 39.51], [-5.83, 2.79, 38.57], [-5.83, -0.52, 58.2], [-2.69, -0.52, 57.02], [-4.26, 4.36, 55.61], [-4.27, 1.11, 55.61], [-5.83, -0.52, 54.19], [-2.69, -0.52, 53.1], [-5.83, -0.52, 50.8], [-2.69, -0.52, 49.7], [-4.26, 4.36, 48.27], [-4.26, 1.11, 48.27], [-5.83, -0.52, 46.84], [-2.69, -0.52, 45.74], [-5.83, -0.52, 43.44], [-2.7, -0.52, 42.32], [-4.27, 4.38, 40.95], [-4.26, 1.11, 40.94], [-5.83, -0.5, 39.5], [-2.69, -0.52, 38.57]], "relaxed_positions_A": [[-7.52, 0.0, 6.6], [-7.52, 2.17, 7.76], [-7.52, 2.17, 10.2], [-7.52, 0.0, 11.36], [-5.64, 1.09, 14.63], [-7.52, 0.0, 15.79], [-7.52, 0.0, 18.22], [-5.64, 1.09, 19.38], [-7.52, 0.0, 22.65], [-7.52, 2.17, 23.8], [-7.52, 2.17, 26.23], [-7.52, 0.0, 27.39], [-5.64, 1.09, 30.66], [-7.52, -0.0, 31.81], [-7.53, -0.01, 34.24], [-5.64, 1.06, 35.39], [-3.76, 0.0, 6.6], [-3.76, 2.17, 7.76], [-3.76, 2.17, 10.2], [-3.76, 0.0, 11.36], [-1.88, 1.09, 14.63], [-3.76, 0.0, 15.79], [-3.76, 0.0, 18.22], [-1.88, 1.09, 19.38], [-3.76, 0.0, 22.65], [-3.76, 2.17, 23.8], [-3.76, 2.17, 26.23], [-3.76, 0.0, 27.39], [-1.88, 1.09, 30.66], [-3.76, -0.0, 31.81], [-3.75, -0.01, 34.24], [-1.87, 1.11, 35.39], [-5.64, 3.26, 6.6], [-5.64, -1.08, 7.76], [-5.64, -1.09, 10.2], [-5.64, 3.26, 11.36], [-3.76, 4.34, 14.63], [-5.64, 3.26, 15.79], [-5.64, 3.26, 18.22], [-3.76, 4.34, 19.38], [-5.64, 3.26, 22.65], [-5.64, -1.09, 23.8], [-5.64, -1.09, 26.23], [-5.64, 3.26, 27.39], [-3.76, 4.34, 30.66], [-5.64, 3.25, 31.82], [-5.64, 3.24, 34.25], [-3.76, 4.33, 35.4], [-0.0, 0.0, 6.6], [-0.0, 2.17, 7.76], [-9.4, -1.09, 10.2], [0.0, 0.0, 11.36], [-7.52, -2.17, 14.63], [0.0, 0.0, 15.79], [0.0, 0.0, 18.22], [-7.52, -2.17, 19.38], [0.0, 0.0, 22.65], [0.0, 2.17, 23.8], [0.0, 2.17, 26.23], [0.0, 0.0, 27.39], [-7.52, -2.17, 30.66], [-0.0, 0.0, 31.8], [-9.4, -3.24, 34.23], [-7.52, -2.18, 35.4], [-1.88, 3.26, 6.6], [-1.88, 5.43, 7.76], [-1.88, 5.43, 10.2], [-1.88, 3.26, 11.36], [0.0, 4.34, 14.63], [-1.88, 3.26, 15.79], [-1.88, 3.26, 18.22], [0.0, 4.34, 19.38], [-1.88, 3.26, 22.65], [-1.88, 5.43, 23.8], [-1.88, 5.43, 26.23], [-1.88, 3.26, 27.39], [0.0, 4.34, 30.66], [-1.88, 3.26, 31.81], [-1.88, 3.27, 34.23], [-9.4, 1.12, 35.38], [-2.69, 2.74, 58.3], [-8.96, -0.52, 57.11], [-1.13, 1.11, 55.7], [-1.13, 4.37, 55.7], [-2.7, 2.74, 54.28], [-8.96, -0.52, 53.19], [-2.69, 2.74, 50.9], [-8.96, -0.52, 49.8], [-1.13, 1.11, 48.37], [-1.13, 4.36, 48.37], [-2.69, 2.74, 46.93], [-8.96, -0.52, 45.84], [-2.69, 2.74, 43.54], [-8.96, -0.52, 42.44], [-1.13, 1.1, 41.04], [-1.13, 4.36, 41.04], [-2.69, 2.73, 39.63], [-8.96, -0.56, 38.56], [-8.96, 2.74, 58.3], [-5.83, 2.74, 57.11], [-7.4, 1.11, 55.7], [-7.4, -2.15, 55.7], [-8.96, 2.74, 54.28], [-5.83, 2.74, 53.19], [-8.96, 2.74, 50.9], [-5.83, 2.74, 49.8], [-7.39, 1.11, 48.37], [-7.39, -2.15, 48.37], [-8.96, 2.74, 46.93], [-5.83, 2.74, 45.84], [-8.96, 2.74, 43.54], [-5.83, 2.74, 42.44], [-7.39, 1.11, 41.04], [-7.39, -2.15, 41.05], [-8.96, 2.73, 39.63], [-5.83, 2.78, 38.57], [-5.83, -0.52, 58.3], [-2.7, -0.52, 57.11], [-4.26, 4.36, 55.7], [-4.27, 1.11, 55.7], [-5.83, -0.52, 54.28], [-2.69, -0.52, 53.19], [-5.83, -0.52, 50.9], [-2.69, -0.52, 49.8], [-4.26, 4.36, 48.37], [-4.26, 1.11, 48.37], [-5.83, -0.52, 46.93], [-2.69, -0.52, 45.84], [-5.83, -0.52, 43.54], [-2.69, -0.52, 42.44], [-4.26, 4.37, 41.05], [-4.26, 1.11, 41.04], [-5.83, -0.51, 39.63], [-2.69, -0.53, 38.57]], "largest_force_eV_per_A": 0.054}, "run_times": ["structure search with the learned potential PET-MAD and D3 (134 atoms): 194 s on 16 vCPUs (AMD EPYC).", "r²SCAN+rVV10 potentials and edges of a bulk crystal in our DFT code, 2 runs (6 to 8 atoms): 4 to 5 s each on 16 vCPUs (AMD EPYC).", "HSE06 band edges of a bulk crystal in our DFT code, 2 runs (6 to 8 atoms): 5 to 9 s each on 16 vCPUs (AMD EPYC).", "r²SCAN+rVV10 relaxation of a slab in our DFT code, 5 runs (54 to 134 atoms): 33 to 789 s each on 16 vCPUs (AMD EPYC, Intel Xeon).", "r²SCAN+rVV10 single point of a slab in our DFT code, 5 runs (54 to 134 atoms): 21 to 187 s each on 16 vCPUs (AMD EPYC, Intel Xeon)."]}